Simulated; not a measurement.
{"series": "F at the grain boundaries of Au (fcc)", "what_changes": "the boundary", "about": "These values are gathered from the members' own records, and the series may have further members that aren't given here. A pair of members is compared in the methods that have both. The methods disagree on it if two put it in opposite orders, each by more than any stated margin, and it's otherwise too close to tell if one is within that margin. Signs are counted likewise. A percentage is null where the mean size is within the margin. Agreement between methods doesn't show that they're right.", "quantities": [{"quantity": "segregation energy, in eV: the guest's lowest form at the boundary less its lowest in the bulk, so negative where it's bound", "methods_and_checks": ["r²SCAN relaxations, from a learned potential's search, with the other methods as single points on those structures, scaled to their own lattices. They're at 0 K, with one guest in a small periodic cell. In our tests on 14 cases in metals, twice the area moved the lowest segregation energy by 0.04 eV on average (6% of the mean size, and at most 0.20 eV), and the change in the work of separation by 0.05 eV on average (5% of the mean size, and at most 0.39 eV). Harder searches on other potentials found a form over 0.05 eV lower, in the bulk or at the boundary, in none of 40 random cases, and on the faces in 1 of 40. This sort missed its lab check, of segregation energies in metals. Differences between guests' enthalpies in one metal were off by 0.43 eV, or 139% of their measured size. The median of three of our higher-energy boundaries stood for a polycrystal. Ours is the lowest site's energy at 0 K, while a measurement is made hot, and averages over many sites."], "members": [{"member": "Σ11 (113)[1-10] symmetric tilt boundary", "r²SCAN": -0.12, "PBEsol": -0.16, "RPBE": -0.16}, {"member": "Σ5 (210)[001] symmetric tilt boundary", "r²SCAN": -0.34, "PBEsol": -0.46, "RPBE": -0.34}, {"member": "Σ5 (310)[001] symmetric tilt boundary", "r²SCAN": -0.25, "PBEsol": -0.38, "RPBE": -0.25}], "agreement": {"margin": 0.05, "all methods": {"on_each_member's_sign": {"agree": 3, "disagree": 0}, "on_each_pair's_order": {"agree": 3, "disagree": 0}}, "PBEsol against r²SCAN": {"on_each_member's_sign": {"agree": 3, "disagree": 0}, "on_each_pair's_order": {"agree": 3, "disagree": 0}, "mean_difference": -0.0967, "mean_absolute_difference_as_percent_of_the_mean_size": 40.8, "mean_absolute_difference_in_changes_between_members_as_percent_of_their_mean_size": 40.9}, "RPBE against r²SCAN": {"on_each_member's_sign": {"agree": 3, "disagree": 0}, "on_each_pair's_order": {"agree": 3, "disagree": 0}, "mean_difference": -0.0133, "mean_absolute_difference_as_percent_of_the_mean_size": 5.6, "mean_absolute_difference_in_changes_between_members_as_percent_of_their_mean_size": 18.2}}}, {"quantity": "change in the ideal work of separation, in eV for each guest, when the boundary is parted into two free faces, with the guest in its lowest form on or just under either face", "methods_and_checks": ["r²SCAN relaxations, from a learned potential's search, with the other methods as single points on those structures, scaled to their own lattices. They're at 0 K, with one guest in a small periodic cell. In our tests on 14 cases in metals, twice the area moved the lowest segregation energy by 0.04 eV on average (6% of the mean size, and at most 0.20 eV), and the change in the work of separation by 0.05 eV on average (5% of the mean size, and at most 0.39 eV). Harder searches on other potentials found a form over 0.05 eV lower, in the bulk or at the boundary, in none of 40 random cases, and on the faces in 1 of 40. This sort passed its lab check, of the sign of a guest's effect on cohesion in metals. Most of those measurements are loose, and the size of the change is unchecked."], "members": [{"member": "Σ11 (113)[1-10] symmetric tilt boundary", "r²SCAN": -1.07, "PBEsol": -1.34, "RPBE": -1.07}, {"member": "Σ5 (210)[001] symmetric tilt boundary", "r²SCAN": -0.8, "PBEsol": -1.01, "RPBE": -0.87}, {"member": "Σ5 (310)[001] symmetric tilt boundary", "r²SCAN": -0.9, "PBEsol": -0.91, "RPBE": -0.91}], "agreement": {"margin": 0.05, "all methods": {"on_each_member's_sign": {"agree": 3, "disagree": 0}, "on_each_pair's_order": {"agree": 2, "disagree": 1}}, "PBEsol against r²SCAN": {"on_each_member's_sign": {"agree": 3, "disagree": 0}, "on_each_pair's_order": {"agree": 2, "disagree": 1}, "mean_difference": -0.163, "mean_absolute_difference_as_percent_of_the_mean_size": 17.7, "mean_absolute_difference_in_changes_between_members_as_percent_of_their_mean_size": 96.3}, "RPBE against r²SCAN": {"on_each_member's_sign": {"agree": 3, "disagree": 0}, "on_each_pair's_order": {"agree": 2, "disagree": 0, "too_close_to_tell": 1}, "mean_difference": -0.0267, "mean_absolute_difference_as_percent_of_the_mean_size": 2.9, "mean_absolute_difference_in_changes_between_members_as_percent_of_their_mean_size": 25.9}}}]}